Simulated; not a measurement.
{"series": "Core-level shifts of the host's atoms around a guest on a site of O next to Mg on a site of Zr in monoclinic ZrO₂", "what_changes": "the guest and the charge, and with them at times the shape or the kind of site", "about": "These values are gathered from the members' own records, and the series may have further members that aren't given here. A pair of members is compared in the methods that have both. The methods disagree on it if two put it in opposite orders, each by more than any stated margin, and it's otherwise too close to tell if one is within that margin. Signs are counted likewise. A percentage is null where the mean size is within the margin. Agreement between methods doesn't show that they're right.", "quantities": [{"quantity": "the O 1s shift of any O that is bonded to H, or else of the defect's own O, or else of the one whose bonds it changes most, or if our count of bonds finds none, of the one within 5.5 Å that has the largest initial-state shift, against its own site in the perfect crystal (or, if it's on none, the mean of the sites), in eV", "methods_and_checks": ["Each is a ΔSCF shift in VASP, with a whole core hole, on r²SCAN's structure in a cell of 144 sites, and is positive for a higher binding energy. A small v is a vacancy. This method missed its lab check: r²SCAN's shifts of hosts' atoms were a mean 56% off those measured for the same bonds at surfaces, at interfaces and in films, mostly too large at charged defects and too small at neutral ones, and its shifts of guests were 89% off. That of Si–H in silicon had the wrong sign, and no metal's line was checked."], "members": [{"member": "C_O–Mg_Zr(+2)", "note": "The O is on or near a site of its own, 1.3 Å from the nearest part of the defect, and has 1 C at 1.31 Å, 1 Mg at 2.22 Å and 2 Zr at 2.47 to 2.65 Å. The empty site of O is of kind 2 of 2, which has 3 Zr at 2.05 to 2.16 Å in the perfect crystal.", "r²SCAN": 2.8, "HSE06": 2.87, "PBEsol": 2.63}, {"member": "C_O–Mg_Zr(-2)", "note": "The O is on or near a site of its own, 2.1 Å from the nearest part of the defect, and has 2 Zr at 2.01 to 2.14 Å and 1 Mg at 2.06 Å. The empty site of O is of kind 2 of 2, which has 3 Zr at 2.05 to 2.16 Å in the perfect crystal. Another O's initial-state shift in r²SCAN is the other way, +1.32 eV against this one's -0.75.", "r²SCAN": -0.74, "HSE06": -0.79, "PBEsol": -0.73}, {"member": "Cl_O–Mg_Zr(+3)", "note": "The O is on or near a site of its own, 1.7 Å from the nearest part of the defect, and has 1 Cl at 1.65 Å, 1 Mg at 2.18 Å and 2 Zr at 2.28 to 2.72 Å. The empty site of O is of kind 2 of 2, which has 3 Zr at 2.05 to 2.16 Å in the perfect crystal. With the hole the far atoms feel only part of the charge that they do of a hole in the perfect crystal (70% in r²SCAN, 73% in HSE06 and 70% in PBEsol). So some charge may have fallen towards that hole, or another final state may lie close by, and this shift is less sure.", "r²SCAN": 3.06, "HSE06": 3.29, "PBEsol": 2.83}, {"member": "F_O–Mg_Zr(-1)", "note": "The O is on or near a site of its own, 2.0 Å from the nearest part of the defect, and has 2 Zr at 1.98 to 2.10 Å and 1 Mg at 2.02 Å. The site of O that holds F is of kind 2 of 2, which has 3 Zr at 2.05 to 2.16 Å in the perfect crystal.", "r²SCAN": -0.59, "HSE06": -0.63, "PBEsol": -0.58}], "agreement": {"margin": 0.1, "all methods": {"on_each_member's_sign": {"agree": 4, "disagree": 0}, "on_each_pair's_order": {"agree": 6, "disagree": 0}}, "HSE06 against r²SCAN": {"on_each_member's_sign": {"agree": 4, "disagree": 0}, "on_each_pair's_order": {"agree": 6, "disagree": 0}, "mean_difference": 0.0525, "mean_absolute_difference_as_percent_of_the_mean_size": 5.4, "mean_absolute_difference_in_changes_between_members_as_percent_of_their_mean_size": 6.4}, "PBEsol against r²SCAN": {"on_each_member's_sign": {"agree": 4, "disagree": 0}, "on_each_pair's_order": {"agree": 6, "disagree": 0}, "mean_difference": -0.095, "mean_absolute_difference_as_percent_of_the_mean_size": 5.8, "mean_absolute_difference_in_changes_between_members_as_percent_of_their_mean_size": 6.1}}}]}